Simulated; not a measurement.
{"film": "amorphous In–Al–Zn oxide (In:Al:Zn = 3:1:2)", "defect": "one H in an oxygen vacancy", "series": "Single H atoms in oxygen vacancies in amorphous In–Al–Zn oxide (In:Al:Zn = 3:1:2), from site to site", "method": "Plane-wave PAW DFT in our DFT code, at the one k-point (¼, ¼, ¼) and at the film's own fixed lattice. r²SCAN found the structures, with the middle of a smooth cutoff at 330 eV in the searches and then at 540 eV. HSE06, DD-PBE0 and HISS are single points at those structures, at 510 eV. DD-PBE0 has 1/ε∞ = 0.274 of exact exchange, by the film's calculated ε∞, and HISS is a double range-separated hybrid. An even number of electrons was relaxed without spin, and then tested for a lower magnetic state in r²SCAN, but in the hybrids only at saddles with a narrow gap. \"HSE06, relaxed\" is no single point, but has each structure converged again in HSE06. At each charge DFT relaxed starting structures about the site, and for a full shell that stayed there a learned potential proposed more. The lowest form at the site was taken, which needn't be the lowest in the cell. Where hops were searched, it then settled, step by step, into any lower minimum that it reaches with its electrons kept, either over less than 0.2 eV or, if that minimum is no hop away, by a way no higher than its lowest hop. Values are for the settled form unless they say otherwise. Only forms with the H on metal were searched, and a hydroxyl beside trapped electrons may lie lower, as one did by 1.1 eV in r²SCAN in a cell of amorphous SnO₂. Further electrons count as the defect's if a metal within 4.2 Å of the H has a good share of them, so their trap may be a new bond beside it. Some starts at −1 moved metals, an O or the H by 1 to 3 Å to make room for one, and how fast such a form arises is unknown. The learned potential followed up only the first round of those starts, and only where that gave a new or lower form. A hop moves an O or H by over 1.5 Å to another site, or changes what an H is bonded to. It keeps any trapped electrons at every minimum and saddle on its way, and in r²SCAN has a barrier back of at least 0.15 eV. Its barrier is r²SCAN's highest saddle over the start, with no zero-point energy or correction for images. Where it has several, those within 0.1 eV of that one were tested too, and some lower ones, as where its prefactor is large. Its rate adds the waiting time over any of them that lengthens the wait by a quarter or more in some method. An untested one may still be the slowest. A rate is along that one way, and counts no time in any minimum but the start. A hop's end may fall further. A single hop may be undone, so these aren't the activation energies of diffusion. Climbing-image nudged elastic bands (NEBs) ran towards the likeliest neighbouring minima. A saddle was sought at each hump, and any that converged was relaxed down both sides, until saddles, or NEBs with no hump, joined the two ends, or a few rounds had run. The lowest hops found are given, with each sort of end in turn. Rates are from harmonic transition-state theory with quantum modes and no thermal expansion, times Skodje and Truhlar's tunnelling factor for a parabolic barrier. A prefactor is one saddle's rate divided by exp(−barrier/kT), so it includes the zero-point energy, which the barrier leaves out. Every method's rate has r²SCAN's prefactor, in which any other mode within 15 cm⁻¹ of zero counts as 15. The modes are the whole cell's, at the lower cutoff. Structures and charges are r²SCAN's. A metal counts as bonded to O and to H within 2.65 and 2.45 Å for In, 2.35 and 2.2 Å for Al and 2.5 and 2.25 Å for Zn. A bond to O is broken or made if it passes that by 0.15 Å on both sides. Coordinates are in Å from the O, the vacant site, the H or the middle of two H.", "film's_making": "The film is modelled by 6 cubic and periodic cells of 154 atoms, with no surface and no hydrogen of their own. They're fully oxidised (In at +3, Al at +3, Zn at +2), so no cation dopes them, and they have no carriers. A learned potential cooled each from a melt, at 30 K/ps from 1,900 to 700 K, at no pressure. Its cations began mixed at random, and cells so small can't show whether they would separate. r²SCAN relaxed the cells to zero pressure, though a cube keeps a shear stress, mostly of 1 to 2 GPa, and aged them: it put a vacancy (neutral, and +2) or a proton at each O, or a hydride beside each metal atom, relaxed, undid that and relaxed again, and kept forms that were over 0.04 eV lower with no O–O or metal–metal bond. A wider search can still find lower ones. A sputtered or ALD film isn't made so, and its structure may differ.", "known_errors": "A random sample of defects was repeated, across some tens of amorphous oxides of In or Sn with various other cations. At the same structures, 55 r²SCAN barriers differed in VASP by 0.04 eV (root mean square; 5% of their mean). Against the RPA at the same structures, 227 barriers differed by 14% of their mean in r²SCAN, 8% in HSE06, 7% in DD-PBE0 and 18% in HISS (root mean squares). On average r²SCAN's were 7% lower, and HISS's 7% higher. The following tests are of the same methods in amorphous In–Ga–Zn oxides, and not in this film. At 34 sites r²SCAN's search was repeated with twice the effort and another seed. Of their 50 lowest barriers, 37 stayed within 0.05 eV. The rest moved by a median of 24%, and three several-fold, mostly as the defect began in another form. At the full cutoff and with opposite finite differences, 12 hops' r²SCAN prefactors moved by 0.08 of a decade (root mean square; 20%), but the harmonic approximation itself wasn't tested. Converged again in cells eight times as large, in r²SCAN at the lower cutoff, 61 barriers moved by 0.10 eV (root mean square; 12% of their mean), and most where the defect rearranges the film widely. Nine more had saddles whose filled level lay over r²SCAN's conduction edge or within 0.3 eV of it, and at least four of those ionised. Even with their electrons kept at the defect, the nine fell by 25% on average (17% in HSE06 at those structures), and two by over 75%.", "lab_check": "Nothing that this method gives for defects in this film has been checked against measurements. Against six measured amorphous oxides with Sn or Mg, HSE06's gaps were on average 31% too narrow, and HISS's and DD-PBE0's 12 and 15% off (root mean squares). What follows is of the same method in oxides of In, Ga and Zn alone. We found no measured barrier or rate that is known to be this defect's, so these values are unchecked. Models of films' anneals and transistors' drift that were built on like calculations have missed their tests against measurements.", "cell": {"atoms": "In33 Al11 Zn22 O88", "side_Å": 12.57, "film's_density_g/cm³": 5.88}, "site": "cell 3, site 69 (In3Zn), an O that was chosen at random, apart from its cell's others", "charges": [{"charge": "+1", "start": {"vacant_O_site_in_the_perfect_film": {"its_metals_(and_how_many_O_each_has)": "Zn at 2.06 Å (4 O), In at 2.10 Å (5 O), In at 2.16 Å (5 O), In at 2.39 Å (6 O)", "Bader_charge_e": -1.28, "electron's_potential_energy_over_the_mean_at_O_eV": -0.42}, "hydrogen_is": "H on metal", "hydrogen": [{"nearest_O_Å": 2.954, "its_metals": "In at 1.91 Å (4 O), In at 2.20 Å (4 O)", "Bader_charge_e": -0.46}]}, "search": "36 relaxations at neighbouring places, 22 NEBs and 20 saddles", "hops": [{"hop": "from H on metal to a hydroxyl", "saddles_on_the_way": 2, "H_moves_Å": [2.32], "film's_change": {"furthest_move": "O by 1.67 Å", "move_over_0.5_Å": "12 O, 8 Zn and 3 In", "bonds_broken": "3 In–O, 1 Al–O and 8 Zn–O", "bonds_made": "3 In–O and 6 Zn–O"}, "saddle": {"its_unstable_mode_moves_most": "H", "hydrogen": [{"nearest_O_Å": 1.684, "its_metals": "In at 1.79 Å (3 O)", "Bader_charge_e": -0.15}], "atoms_within_3.5_Å_of_the_moving_H_xyz": "H 0.00 0.00 0.00; O -0.53 1.59 0.16; In 1.48 -0.97 -0.29; Zn 0.22 2.04 -1.52; Zn -1.28 -0.41 -2.18; In -2.46 1.16 0.20; O 1.53 0.82 -2.42; In -0.93 -2.86 0.30; O -1.83 -2.06 -1.45; O 2.13 -1.62 1.63; O 1.04 -3.02 -0.85; O -1.37 1.47 -2.63; O 1.42 1.57 2.69", "imaginary_wavenumber_cm⁻¹": 615}, "end": {"hydrogen_is": "a hydroxyl", "hydrogen": [{"nearest_O_Å": 0.983, "next_O_Å": 1.97, "between_those_O_Å": 2.95, "nearest_O's_metals": "Zn at 1.99 Å (4 O), In at 2.08 Å (4 O)", "Bader_charge_e": 0.63}], "trapped_electrons": {"of_the_highest_filled_level": "In with 3 O has 25% (and gains 0.82 e), Zn with 3 O has 11% (and gains 0.25 e)", "closest_of_those_metals": "In–Zn at 2.79 Å, against 3.09 in the perfect film"}}, "end_over_the_start_eV": {"r²SCAN": -1.25, "HSE06": -1.35, "DD-PBE0": -1.29, "HISS": -1.07, "HSE06, relaxed": -1.35}, "barrier_eV": {"r²SCAN": 0.39, "HSE06": 0.33, "DD-PBE0": 0.37, "HISS": 0.52, "HSE06, relaxed": 0.32}, "barrier's_range_across_methods": {"eV": 0.2, "percent_of_their_mean": 52}, "repeats": [{"method": "r²SCAN in VASP 6.6.1, with its usual PAW potentials (In_d, Al, Zn, O and H), at 600 eV and at the same k-point and structures. Where a filled level lies within 0.5 eV of the conduction edge, the lower of a singlet and a triplet is taken. A charged cell's PBEsol start warns of BRMIX, as it begins from neutral atoms.", "barrier_eV": 0.35}], "zero-point_change_eV": -0.05, "other_saddles_that_slow_it": [{"over_r²SCAN's_highest_eV": {"r²SCAN": -0.11, "HSE06": -0.08, "DD-PBE0": -0.11, "HISS": -0.27}, "imaginary_wavenumber_cm⁻¹": 40, "zero-point_change_eV": 0.01, "prefactor_THz": {"100 °C": 6.0, "250 °C": 7.2, "400 °C": 7.9}}], "rates": {"100 °C": {"prefactor_THz": 110.0, "log10_of_the_rate_per_second": {"r²SCAN": 8.6, "HSE06": 9.2, "DD-PBE0": 8.9, "HISS": 7.1, "HSE06, relaxed": 9.3}, "range_in_decades": 2.3, "H's_rate_over_D's": 1.3}, "250 °C": {"prefactor_THz": 90.0, "log10_of_the_rate_per_second": {"r²SCAN": 9.9, "HSE06": 10.3, "DD-PBE0": 10.1, "HISS": 9.0, "HSE06, relaxed": 10.4}, "range_in_decades": 1.4, "H's_rate_over_D's": 1.2}, "400 °C": {"prefactor_THz": 83.0, "log10_of_the_rate_per_second": {"r²SCAN": 10.6, "HSE06": 10.9, "DD-PBE0": 10.8, "HISS": 10.0, "HSE06, relaxed": 11.0}, "range_in_decades": 0.9, "H's_rate_over_D's": 1.1}}, "notes": ["Its rates, and H's over D's (in r²SCAN), count the other saddle given too, while the barrier and the prefactor beside them are those of r²SCAN's highest alone. A height over it is from single points at both saddles, as the search left them, with spin tested only at a narrow gap. Relaxed HSE06 takes HSE06's."]}, {"hop": "from H on metal to a hydroxyl", "saddles_on_the_way": 1, "H_moves_Å": [2.37], "film's_change": {"furthest_move": "Zn by 0.58 Å", "move_over_0.5_Å": "1 Zn", "bonds_broken": "1 In–O"}, "saddle": {"its_unstable_mode_moves_most": "H", "hydrogen": [{"nearest_O_Å": 1.5, "its_metals": "In at 1.84 Å (3 O), Zn at 2.15 Å (3 O)", "Bader_charge_e": -0.04}], "atoms_within_3.5_Å_of_the_moving_H_xyz": "H 0.00 0.00 0.00; O 0.75 0.65 -1.13; In 0.65 -1.26 1.18; Zn -1.64 -1.16 -0.76; Zn -0.72 2.04 -0.99; Al 0.86 -0.62 -2.37; O -0.19 -1.94 -1.78; O -2.11 0.47 -1.62; O 2.57 -0.69 0.62; In 2.72 1.18 -0.31; O -2.04 2.41 0.42; O 0.23 -3.31 0.82", "imaginary_wavenumber_cm⁻¹": 1088}, "end": {"hydrogen_is": "a hydroxyl", "hydrogen": [{"nearest_O_Å": 0.981, "next_O_Å": 2.52, "between_those_O_Å": 2.81, "nearest_O's_metals": "Al at 1.82 Å (4 O), Zn at 2.20 Å (5 O), In at 2.31 Å (5 O)", "Bader_charge_e": 0.51}], "trapped_electrons": {"of_the_highest_filled_level": "In with 3 O has 22% (and gains 0.88 e), Zn with 3 O has 10% (and gains 0.23 e)", "closest_of_those_metals": "In–Zn at 2.81 Å, against 3.09 in the perfect film"}}, "end_over_the_start_eV": {"r²SCAN": 0.36, "HSE06": 0.3, "DD-PBE0": 0.32, "HISS": 0.48, "HSE06, relaxed": 0.28}, "barrier_eV": {"r²SCAN": 1.2, "HSE06": 1.21, "DD-PBE0": 1.24, "HISS": 1.38, "HSE06, relaxed": 1.21}, "barrier's_range_across_methods": {"eV": 0.18, "percent_of_their_mean": 14}, "zero-point_change_eV": -0.01, "rates": {"100 °C": {"prefactor_THz": 26.0, "log10_of_the_rate_per_second": {"r²SCAN": -2.8, "HSE06": -2.9, "DD-PBE0": -3.3, "HISS": -5.3, "HSE06, relaxed": -3.0}, "range_in_decades": 2.4, "H's_rate_over_D's": 2.0}, "250 °C": {"prefactor_THz": 17.0, "log10_of_the_rate_per_second": {"r²SCAN": 1.7, "HSE06": 1.6, "DD-PBE0": 1.3, "HISS": -0.1, "HSE06, relaxed": 1.6}, "range_in_decades": 1.7, "H's_rate_over_D's": 1.6}, "400 °C": {"prefactor_THz": 15.0, "log10_of_the_rate_per_second": {"r²SCAN": 4.2, "HSE06": 4.1, "DD-PBE0": 3.9, "HISS": 2.8, "HSE06, relaxed": 4.1}, "range_in_decades": 1.3, "H's_rate_over_D's": 1.5}}}, {"hop": "from H on metal to a hydroxyl", "saddles_on_the_way": 1, "H_moves_Å": [2.71], "film's_change": {"furthest_move": "O by 0.69 Å", "move_over_0.5_Å": "1 O and 1 In", "bonds_broken": "1 In–O", "bonds_made": "1 In–O and 1 Zn–O"}, "saddle": {"its_unstable_mode_moves_most": "H", "hydrogen": [{"nearest_O_Å": 1.536, "its_metals": "In at 1.92 Å (3 O)", "Bader_charge_e": 0.02}], "atoms_within_3.5_Å_of_the_moving_H_xyz": "H 0.00 0.00 0.00; O 0.58 0.50 1.33; In 0.45 -1.34 -1.29; In 1.91 -1.17 1.66; O 1.19 -2.55 0.34; Al -0.40 1.13 2.72; Zn 2.06 1.88 1.30; O 2.41 1.71 -1.31; O -1.42 2.32 1.95; In -3.15 0.36 -1.17; O 2.43 -1.31 -1.96", "imaginary_wavenumber_cm⁻¹": 1087}, "end": {"hydrogen_is": "a hydroxyl", "hydrogen": [{"nearest_O_Å": 0.963, "next_O_Å": 2.8, "between_those_O_Å": 2.77, "nearest_O's_metals": "Al at 1.82 Å (4 O), In at 2.30 Å (5 O), Zn at 2.36 Å (5 O)", "Bader_charge_e": 0.57}], "trapped_electrons": {"of_the_highest_filled_level": "In with 3 O has 13% (and gains 0.61 e), In with 3 O has 11% (and gains 0.55 e)", "closest_of_those_metals": "In–In at 3.24 Å, against 4.02 in the perfect film"}}, "end_over_the_start_eV": {"r²SCAN": -0.42, "HSE06": -0.46, "DD-PBE0": -0.43, "HISS": -0.26, "HSE06, relaxed": -0.45}, "barrier_eV": {"r²SCAN": 1.26, "HSE06": 1.35, "DD-PBE0": 1.4, "HISS": 1.61, "HSE06, relaxed": 1.34}, "barrier's_range_across_methods": {"eV": 0.35, "percent_of_their_mean": 25}, "zero-point_change_eV": -0.06, "rates": {"100 °C": {"prefactor_THz": 120.0, "log10_of_the_rate_per_second": {"r²SCAN": -3.0, "HSE06": -4.1, "DD-PBE0": -4.8, "HISS": -7.7, "HSE06, relaxed": -4.1}, "range_in_decades": 4.8, "H's_rate_over_D's": 2.3}, "250 °C": {"prefactor_THz": 58.0, "log10_of_the_rate_per_second": {"r²SCAN": 1.6, "HSE06": 0.8, "DD-PBE0": 0.3, "HISS": -1.8, "HSE06, relaxed": 0.8}, "range_in_decades": 3.4, "H's_rate_over_D's": 1.7}, "400 °C": {"prefactor_THz": 45.0, "log10_of_the_rate_per_second": {"r²SCAN": 4.2, "HSE06": 3.6, "DD-PBE0": 3.2, "HISS": 1.6, "HSE06, relaxed": 3.6}, "range_in_decades": 2.6, "H's_rate_over_D's": 1.6}}}, {"hop": "H moves among the metals", "saddles_on_the_way": 2, "H_moves_Å": [4.1], "film's_change": {"furthest_move": "In by 1.86 Å", "move_over_0.5_Å": "1 In, 2 Zn and 4 O", "bonds_broken": "1 In–O, 1 Al–O and 2 Zn–O", "bonds_made": "2 In–O and 2 Zn–O"}, "saddle": {"its_unstable_mode_moves_most": "H", "hydrogen": [{"nearest_O_Å": 2.178, "its_metals": "In at 1.75 Å (5 O)", "Bader_charge_e": -0.4}], "atoms_within_3.5_Å_of_the_moving_H_xyz": "H 0.00 0.00 0.00; In 1.09 -0.90 1.03; O -1.17 -0.36 -1.80; Al 0.04 0.93 -2.18; O -0.03 2.23 -1.02; Zn -0.67 -2.19 -1.01; Zn -2.42 0.49 -0.64; O -0.65 -2.32 0.98; O 2.04 1.02 1.26; O 1.66 0.41 -2.49; O 1.44 -2.67 -0.80; O 0.44 -0.54 3.06; In 1.85 2.57 -0.09; O -3.23 -0.90 0.25", "imaginary_wavenumber_cm⁻¹": 239}, "end": {"hydrogen_is": "H on metal", "hydrogen": [{"nearest_O_Å": 2.258, "its_metals": "In at 1.75 Å (4 O), In at 2.39 Å (6 O)", "Bader_charge_e": -0.43}]}, "end_over_the_start_eV": {"r²SCAN": 1.53, "HSE06": 1.68, "DD-PBE0": 1.7, "HISS": 1.87, "HSE06, relaxed": 1.67}, "barrier_eV": {"r²SCAN": 1.75, "HSE06": 1.91, "DD-PBE0": 1.93, "HISS": 2.12, "HSE06, relaxed": 1.9}, "barrier's_range_across_methods": {"eV": 0.37, "percent_of_their_mean": 19}, "zero-point_change_eV": -0.02, "rates": {"100 °C": {"prefactor_THz": 120.0, "log10_of_the_rate_per_second": {"r²SCAN": -9.6, "HSE06": -11.7, "DD-PBE0": -12.0, "HISS": -14.5, "HSE06, relaxed": -11.6}, "range_in_decades": 5.0, "H's_rate_over_D's": 0.9}, "250 °C": {"prefactor_THz": 140.0, "log10_of_the_rate_per_second": {"r²SCAN": -2.7, "HSE06": -4.2, "DD-PBE0": -4.4, "HISS": -6.3, "HSE06, relaxed": -4.2}, "range_in_decades": 3.5, "H's_rate_over_D's": 1.0}, "400 °C": {"prefactor_THz": 150.0, "log10_of_the_rate_per_second": {"r²SCAN": 1.1, "HSE06": -0.1, "DD-PBE0": -0.3, "HISS": -1.7, "HSE06, relaxed": -0.1}, "range_in_decades": 2.8, "H's_rate_over_D's": 1.1}}}]}], "note_on_the_runs": "A run of rough relaxations has up to four, with the time of all and the steps of the longest.", "run_times": ["rough r²SCAN relaxations of a search, in our DFT code, 9 runs (154 atoms): 439 to 1,444 s each on 4 vCPUs (AMD EPYC, Intel Xeon).", "rough r²SCAN bands, with their saddles and descents, in our DFT code, 22 runs (154 atoms): 362 to 3,254 s each on 4 vCPUs (AMD EPYC, Intel Xeon).", "r²SCAN saddle search and single point, in our DFT code, 4 runs (154 atoms): 201 to 545 s each on 8 vCPUs (AMD EPYC, Intel Xeon).", "single points in HSE06, DD-PBE0, HISS, with the search for lower states, in our DFT code, 2 runs (154 atoms): 45 to 54 s each on one H100.", "HSE06 saddle search and single point, in our DFT code (154 atoms): 39 s on one H100.", "r²SCAN relaxation and single point, in our DFT code, 4 runs (154 atoms): 134 to 341 s each on 8 vCPUs (AMD EPYC, Intel Xeon).", "HSE06 relaxation and single point, in our DFT code (154 atoms): 40 s on one H100.", "the whole cell's rough r²SCAN force constants, by finite differences, in our DFT code, 6 runs (154 atoms): 157 to 209 s each on one H100.", "single points in HSE06, DD-PBE0, HISS, with the search for lower states, in our DFT code, 6 runs (154 atoms): 672 to 3,098 s each on 16 vCPUs (AMD EPYC, Intel Xeon).", "HSE06 saddle search and single point, in our DFT code, 3 runs (154 atoms): 685 to 3,221 s each on 16 vCPUs (AMD EPYC, Intel Xeon).", "HSE06 relaxation and single point, in our DFT code, 3 runs (154 atoms): 412 to 539 s each on 16 vCPUs (AMD EPYC).", "single points in r²SCAN, HSE06, DD-PBE0, HISS, with the search for lower states, in our DFT code, 2 runs (154 atoms): 43 to 72 s each on one H100."]}